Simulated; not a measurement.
{"material": "F-43m CdSe(110) on Fm-3m GeTe(100)", "family": "junctions of semiconductors and insulators", "design": {"substrate": "GeTe Fm-3m", "film": "CdSe F-43m", "fit": 1}, "method": "One abrupt interface between two stoichiometric slabs in vacuum, at 0 K, with the film strained to the substrate. Indices are on the axes of each space group's standard setting. Each crystal was relaxed beforehand in r²SCAN+rVV10 in VASP. The learned potential PET-MAD ranked its faces and endings, and with D3 chose the arrangement, and but for magnetic metals and some other magnets set the film's thinning and inner displacements and each slab's far face, which DFT holds as they are. r²SCAN+rVV10 in our DFT code (PAW, 480 eV, dipole correction) relaxed up to 6 Å on each side of the interface, and the same atoms of each slab alone, for up to three pairs of endings. The values are those of the pair with the highest work of separation less the cost of its two cuts, which is the potential's less what the bare slabs gain in DFT. Band edges are those of the unstrained bulk crystals in HSE06, plus any spin–orbit shift from r²SCAN in VASP, lined up by the atoms' potentials in each slab's middle, and followed to the interface along any field there.", "check_against_measurements": {"summary": "The valence offsets were compared with published measurements on 103 pairs, whatever face was measured, and the conduction offsets on 40, many of them derived from measured gaps. They were 0.91 and 0.93 eV off (root mean square). Half of the valence offsets were within 0.38 eV, but 19 missed by over 1 eV, and the worst by 3.9 eV. Sorted afterwards, those with a face that is said to be made neutral by a partly filled plane, or with a warning of a field, did no better than predicting no change, and those with a gap of over 6 eV were about 1.2 eV off. The work and the dipole are unchecked. About a fifth of the library was added after this comparison: most of its magnets, ordered alloys and semimetals, every crystal of over 24 atoms, and those with Pr, Nd or a noble gas.", "properties": {"valence offset": {"bar": "missed, with a mean error in a change of 0.92 eV, against a bar of 0.35 and 1.76 for predicting no change", "least_change_taken_as_resolved": "0.95 eV"}, "conduction offset": {"bar": "missed, with a mean error in a change of 0.70 eV, against a bar of 0.35 and 1.42 for predicting no change", "least_change_taken_as_resolved": "0.95 eV"}}}, "known_limit": "Our DFT code often warns that a k-mesh, which is shifted off Γ, lacks the crystal's symmetry. For 107 bulk crystals with that warning, the HSE06 gaps were within 0.1 eV of VASP's. Its effect on the slabs is untested.", "warnings": ["Spin–orbit coupling may close or invert GeTe's gap, which these edges don't allow for, so they may be out by a few tenths of an eV.", "Nothing tests how far the two crystals would react in time, or whether this interface could be grown. Other faces, endings or oxygen contents can give very different values."], "caution": "Some of these results are doubtful; see the notes after them.", "substrate": {"formula": "GeTe", "space_group": "Fm-3m", "lattice_lengths_A": [5.945, 5.945, 5.945], "face": "(100)", "cells_in_the_ending": 1, "outer_planes_before_relaxing": "GeTe, GeTe at 3.0 Å", "on_the_relaxed_bare_face": "each element's outermost atom lies at a depth of 0.0 Å for Te and 0.2 Å for Ge", "hse06_gap_eV": 0.28, "r2scan_rvv10_gap_without_spin_orbit_coupling_eV": 0.12, "spin_orbit_coupling_included": true, "bare_ionisation_energy_eV": 4.28, "bare_electron_affinity_eV": 4.0}, "film": {"formula": "CdSe", "space_group": "F-43m", "lattice_lengths_A": [6.111, 6.111, 6.111], "face": "(110)", "cells_in_the_ending": 1, "outer_planes_before_relaxing": "CdSe, CdSe at 2.2 Å", "on_the_relaxed_bare_face": "each element's outermost atom lies at a depth of 0.0 Å for Se and 0.8 Å for Cd", "note": "The lattice lengths are the unstrained crystal's, and the bare levels the strained film's.", "hse06_gap_eV": 1.39, "r2scan_rvv10_gap_without_spin_orbit_coupling_eV": 1.01, "spin_orbit_coupling_included": true, "bare_ionisation_energy_eV": 6.18, "bare_electron_affinity_eV": 4.79}, "fit": "2 cells of CdSe(110) on 3 of GeTe(100), with [1-10] along [011], in 53.0 Å² and 92 atoms; the film is strained by +3.2% and −2.7% in the plane and −0.8% along its normal", "values": {"valence_offset_eV": -1.56, "conduction_offset_eV": -0.45, "work_of_separation_J_per_m2": 0.47, "shortest_distance_across_A": 2.71, "interface_dipole_eV": 0.34, "alignment": "a broken gap (type III), with the lower conduction edge in CdSe and the higher valence edge in GeTe"}, "standard_errors": {"valence_offset_eV": 0.2, "conduction_offset_eV": 0.2, "interface_dipole_eV": 0.2}, "definitions": {"valence_offset_eV": "The film's valence edge less the substrate's.", "conduction_offset_eV": "The film's conduction edge less the substrate's.", "work_of_separation_J_per_m2": "The energy to part the interface into two relaxed slabs, with the film still strained.", "shortest_distance_across_A": "The shortest distance between an atom of the substrate and one of the film.", "interface_dipole_eV": "How far joining raises the film's levels against the substrate's, from where a common vacuum level puts them.", "standard_errors": "Rough allowances for tied endings, a field in a slab, charge in r²SCAN's bands or a semimetal's gap on the k-mesh. They aren't statistical, and leave out the method's own error."}, "search": ["the learned potential PET-MAD, with D3's dispersion, relaxed 32 placings, and has a work of separation of 0.48 J/m² for this one", "GeTe ends, before relaxing and in one cell of its face, in GeTe, GeTe at 3.0 Å", "CdSe ends, before relaxing and in one cell of its face, in CdSe, CdSe at 2.2 Å"], "other_endings": [], "bonding": "shortest distance across 2.71 Å (Se–Ge, the film's atom first); contacts within 1.17 times their covalent radii and 0.7 Å of both atoms' shortest: Se–Ge 3.8 per nm² at 2.71 Å, Cd–Te 3.8 per nm² at 2.88–2.92 Å", "structure": {"cell_A": [[4.204, 0.0, 0.0], [0.0, 12.611, 0.0], [0.0, 0.0, 60.48]], "symbols": "Ge Te Ge Te Ge Te Ge Te Ge Te Ge Te Ge Te Ge Te Ge Te Ge Te Ge Te Ge Te Ge Te Ge Te Ge Te Ge Te Ge Te Ge Te Ge Te Ge Te Ge Te Ge Te Ge Te Ge Te Cd Se Cd Se Cd Se Cd Se Cd Se Cd Se Cd Se Cd Se Cd Se Cd Se Cd Se Cd Se Cd Se Cd Se Cd Se Cd Se Cd Se Cd Se Cd Se Cd Se Cd Se Cd Se", "substrate_atoms": 48, "positions_from_the_learned_potential_A": [[2.1, 2.27, 7.83], [0.0, 12.49, 7.66], [4.2, 0.09, 10.49], [2.1, 2.0, 10.61], [2.1, 2.1, 13.63], [0.0, 0.0, 13.63], [0.0, 0.0, 16.61], [2.1, 2.1, 16.61], [2.1, 2.1, 19.58], [0.0, 0.0, 19.58], [0.0, 0.0, 22.55], [2.1, 2.1, 22.55], [2.09, 2.03, 25.64], [4.2, 0.11, 25.56], [4.2, 12.49, 28.32], [2.1, 2.13, 28.45], [2.1, 6.47, 7.83], [0.0, 4.08, 7.66], [4.2, 4.3, 10.49], [2.1, 6.2, 10.61], [2.1, 6.31, 13.63], [0.0, 4.2, 13.63], [0.0, 4.2, 16.61], [2.1, 6.31, 16.61], [2.1, 6.31, 19.58], [0.0, 4.2, 19.58], [0.0, 4.2, 22.55], [2.1, 6.31, 22.55], [2.09, 6.15, 25.51], [4.2, 4.26, 25.51], [4.2, 3.9, 28.62], [2.1, 6.45, 28.82], [2.1, 10.68, 7.83], [0.0, 8.29, 7.66], [4.2, 8.5, 10.49], [2.1, 10.41, 10.61], [2.1, 10.51, 13.63], [0.0, 8.41, 13.63], [4.2, 8.41, 16.61], [2.1, 10.51, 16.61], [2.1, 10.51, 19.58], [4.2, 8.41, 19.58], [0.0, 8.41, 22.55], [2.1, 10.51, 22.55], [2.1, 10.34, 25.47], [0.0, 8.5, 25.52], [4.2, 8.31, 28.76], [2.1, 10.67, 28.4], [2.1, 4.32, 52.07], [4.2, 3.04, 52.82], [4.2, 1.63, 50.63], [2.1, 0.02, 50.44], [2.1, 4.75, 48.3], [4.2, 3.15, 48.4], [4.19, 1.64, 46.22], [2.09, 0.04, 46.22], [2.09, 4.79, 44.08], [4.19, 3.19, 44.08], [4.19, 1.64, 41.93], [2.09, 0.04, 41.93], [2.09, 4.79, 39.79], [4.19, 3.19, 39.79], [4.19, 1.64, 37.65], [2.09, 0.04, 37.65], [2.1, 4.63, 35.63], [4.2, 3.06, 35.42], [4.2, 1.64, 33.14], [2.1, 0.01, 33.11], [2.1, 5.14, 31.39], [0.0, 3.54, 31.26], [2.1, 10.62, 52.07], [4.2, 9.35, 52.82], [4.2, 7.93, 50.63], [2.1, 6.33, 50.44], [2.1, 11.05, 48.3], [4.2, 9.45, 48.4], [4.19, 7.95, 46.22], [2.09, 6.35, 46.22], [2.09, 11.1, 44.08], [4.19, 9.5, 44.08], [4.19, 7.95, 41.93], [2.09, 6.35, 41.93], [2.09, 11.1, 39.79], [4.19, 9.5, 39.79], [4.19, 7.95, 37.65], [2.09, 6.35, 37.65], [2.09, 11.25, 35.42], [4.19, 9.65, 35.59], [4.2, 7.9, 33.68], [2.1, 6.38, 33.66], [2.1, 10.68, 31.31], [4.2, 9.09, 31.33]], "relaxed_positions_A": [[2.1, 2.27, 7.83], [0.0, 12.49, 7.66], [4.2, 0.09, 10.49], [2.1, 2.0, 10.61], [2.1, 2.1, 13.63], [0.0, 0.0, 13.63], [0.0, 0.0, 16.61], [2.1, 2.1, 16.61], [2.1, 2.1, 19.58], [0.0, 0.0, 19.58], [0.0, 0.0, 22.55], [2.1, 2.1, 22.55], [2.1, 2.03, 25.63], [4.2, 0.05, 25.53], [4.2, 12.47, 28.27], [2.1, 2.08, 28.44], [2.1, 6.47, 7.83], [0.0, 4.08, 7.66], [4.2, 4.3, 10.49], [2.1, 6.2, 10.61], [2.1, 6.31, 13.63], [0.0, 4.2, 13.63], [0.0, 4.2, 16.61], [2.1, 6.31, 16.61], [2.1, 6.31, 19.58], [0.0, 4.2, 19.58], [0.0, 4.2, 22.55], [2.1, 6.31, 22.55], [2.1, 6.17, 25.45], [4.2, 4.24, 25.5], [4.2, 3.91, 28.56], [2.1, 6.39, 28.79], [2.1, 10.68, 7.83], [0.0, 8.29, 7.66], [4.2, 8.5, 10.49], [2.1, 10.41, 10.61], [2.1, 10.51, 13.63], [0.0, 8.41, 13.63], [4.2, 8.41, 16.61], [2.1, 10.51, 16.61], [2.1, 10.51, 19.58], [4.2, 8.41, 19.58], [0.0, 8.41, 22.55], [2.1, 10.51, 22.55], [2.1, 10.33, 25.45], [-0.0, 8.43, 25.53], [4.2, 8.29, 28.72], [2.1, 10.61, 28.38], [2.1, 4.3, 52.05], [4.21, 3.02, 52.81], [4.21, 1.6, 50.61], [2.1, -0.0, 50.42], [2.1, 4.72, 48.29], [4.2, 3.12, 48.38], [4.2, 1.62, 46.2], [2.1, 0.02, 46.2], [2.1, 4.77, 44.06], [4.2, 3.17, 44.06], [4.2, 1.62, 41.92], [2.1, 0.02, 41.91], [2.1, 4.77, 39.77], [4.2, 3.17, 39.77], [4.2, 1.62, 37.63], [2.1, 0.02, 37.63], [2.1, 4.61, 35.59], [4.2, 3.03, 35.4], [4.2, 1.64, 33.09], [2.1, -0.01, 33.09], [2.1, 5.12, 31.37], [-0.0, 3.53, 31.23], [2.1, 10.6, 52.05], [4.21, 9.32, 52.81], [4.21, 7.91, 50.61], [2.1, 6.3, 50.42], [2.1, 11.03, 48.29], [4.2, 9.43, 48.38], [4.2, 7.92, 46.2], [2.1, 6.32, 46.2], [2.1, 11.07, 44.06], [4.2, 9.47, 44.06], [4.2, 7.92, 41.92], [2.1, 6.32, 41.91], [2.1, 11.07, 39.77], [4.2, 9.47, 39.77], [4.2, 7.92, 37.63], [2.1, 6.32, 37.63], [2.1, 11.23, 35.39], [4.2, 9.64, 35.59], [4.2, 7.89, 33.66], [2.1, 6.36, 33.64], [2.1, 10.65, 31.3], [4.2, 9.07, 31.31]], "largest_force_eV_per_A": 0.067}, "notes_on_the_results": {"warnings": ["In r²SCAN's narrower gaps the two crystals' bands overlap, so charge that passes between them may make the offsets too small."]}, "run_times": ["structure search with the learned potential PET-MAD and D3 (92 atoms): 160 s on 16 vCPUs (AMD EPYC).", "r²SCAN+rVV10 potentials and edges of a bulk crystal in our DFT code, 2 runs (2 atoms): 3 to 6 s each on 16 vCPUs (AMD EPYC, Intel Xeon).", "HSE06 band edges of a bulk crystal in our DFT code, 2 runs (2 atoms): 5 to 11 s each on 16 vCPUs (AMD EPYC, Intel Xeon).", "r²SCAN+rVV10 relaxation of a slab in our DFT code, 3 runs (44 to 92 atoms): 26 to 533 s each on 16 vCPUs (AMD EPYC, Intel Xeon).", "r²SCAN+rVV10 single point of a slab in our DFT code, 3 runs (44 to 92 atoms): 38 to 134 s each on 16 vCPUs (AMD EPYC)."]}